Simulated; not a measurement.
{"formula": "Y4Ga2Si5", "space_group": "P2/m", "property": "Bader charges", "method": {"name": "r²SCAN, with Bader's analysis of the density", "program": "our DFT code", "known_error": "In our tests on over 100 crystals, our DFT code's and VASP's mean charges of an element differed by 0.01 e in the median, and by about 0.3 e at most, in perchlorates, where our DFT code's match a calculation with all the electrons."}, "notes": ["Sites are numbered by element in the order of the structure's list, and are given only where an element's atoms differ by 0.05 e or more.", "A Bader charge is not an oxidation state: in a salt it's usually smaller, and in an alloy it also counts how the atoms share the space.", "Our own script averages the atoms' charges, and gives any maximum of the density on a bond between two like atoms of a non-metal or metalloid to those atoms.", "Electrons between the atoms, as in an electride, count as an atom's unless the density has a maximum there."], "structure": {"cell": {"a": 6.756, "b": 4.184, "c": 7.842, "beta": 90.74}, "sites": [["Y", "2m", 0.2479, 0, 0.3769], ["Y", "2m", 0.2607, 0, 0.8709], ["Ga", "2n", 0.4123, 0.5, 0.6308], ["Si", "1b", 0, 0.5, 0], ["Si", "2n", 0.0567, 0.5, 0.6507], ["Si", "2n", 0.3843, 0.5, 0.1147]], "relaxed_in": "r²SCAN", "starting_structure": "a guess, made by putting other elements into a known structure and scaling its cell"}, "values": {"mean_charges_e": {"Y": 1.6, "Ga": -0.82, "Si": -0.95}, "charges_of_unlike_sites_e": {"Si1": -0.74, "Si2": -1.0, "Si3": -1.01}, "mean_basin_volumes_Å3": {"Y": 16.0, "Ga": 20.7, "Si": 23.3}}, "ground_state": {"method": "r²SCAN", "program": "our DFT code", "energy_above_hull_meV_per_atom": 39, "magnetic_order": "none"}, "run_times": {"this_property": ["Our DFT code, r²SCAN single point with Bader charges (11 atoms, 384 k-points): 13 s on 16 vCPUs (AMD EPYC)."]}}